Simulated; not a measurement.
{"property": "segregation of a dopant, solute or vacancy to a planar fault", "host": "BN", "host_structure": "zinc-blende", "fault": "intrinsic stacking fault on (1 1 1)", "guest": "C on a site of N, at a charge of −1", "series": ["Guests on sites of N at the intrinsic stacking fault on (1 1 1) in zinc-blende BN"], "definition": "A segregation energy is that of the cell with the guest at a site, less that with it at the reference, 10.7 Å from the fault's middle. A negative one means that the fault binds the guest. The cell has a uniform background of opposite charge, and no free carriers. The record is for this charge alone, which needn't be the stable one. The fault is polar: in r²SCAN an electron's potential energy steps by +0.083 eV across it, as the height rises towards the cation face. So a negative guest lies 0.083 eV higher anywhere above the fault, until free carriers screen the step. Its energies are shifted to count from the crystal on the other side, with the repeated cell's own field taken out. Every method takes r²SCAN's step, so they agree more than they otherwise would.", "method": "r²SCAN, with plane waves and PAW, in a fixed periodic cell of 264 sites, in which the faults lie 23 Å apart and the guest 8.8 Å from its images. The learned potential PET-MAD, which knows no charge, relaxed 24 starts, with the guest or its neighbours pushed off each site. r²SCAN relaxed every atom, from each ideal site, shaken and without symmetry. The plane waves faded out smoothly about a cutoff of 510 eV, with Gaussian smearing of 0.01 eV, and energies are taken to zero width. The k-mesh was 3×3×1, shifted off Γ. The DFT code's search for lower electronic states ran on each final structure, and included magnetic ones. HSE06 and PBEsol repeated the main sites as single points on r²SCAN's structures, at 480 and 480 eV. The structures were scaled by 0.999 for PBEsol, which brings the pure host to that functional's own volume. There is no spin–orbit coupling, and no vibration or temperature. Neighbours are listed out to 1.91 Å, or to 1.22 times the nearest one's distance if that is more.", "known_errors": "No segregation energy has been checked against a measurement. Wider or longer cells moved ten guests' energies by 0.003 eV (3%) on average, and at most by 0.019. A search with about three times the starts, and harder shakes, changed one of 32 cases drawn at random by over 0.01 eV: an interstitial H, by 0.08. None of those guests had a lone pair.", "segregation_energy_on_the_site_nearest_the_fault's_middle_eV": {"r2SCAN": 0.021, "HSE06": 0.02, "PBEsol": 0.019}, "agreement": "The methods agree on the sign. They span 0.002, or 10% of their mean size.", "lowest_site_near_the_fault": {"height_ang": -2.36, "segregation_energy_eV": {"r2SCAN": -0.027, "HSE06": -0.029, "PBEsol": -0.025}}, "sites": [{"height_ang": -0.26, "segregation_energy_eV": {"r2SCAN": 0.021, "HSE06": 0.02, "PBEsol": 0.019}, "r2SCAN": {"without_the_guest": {"stacking": "hexagonal", "neighbours_ang": "3 B at 1.566, 1 B at 1.575", "bader_charge_e": -2.26}, "neighbours_ang": "3 B at 1.553, 1 B at 1.564", "move_off_the_site_ang": 0.0, "bader_charge_e": -2.63, "gap_on_a_mesh_that_misses_the_band_edges_eV": 4.34}}, {"height_ang": 1.84, "segregation_energy_eV": {"r2SCAN": 0.088, "HSE06": 0.09, "PBEsol": 0.084}, "r2SCAN": {"without_the_guest": {"stacking": "hexagonal", "neighbours_ang": "3 B at 1.564, 1 B at 1.574", "bader_charge_e": -2.26}, "neighbours_ang": "3 B at 1.551, 1 B at 1.563", "move_off_the_site_ang": 0.0, "bader_charge_e": -2.63, "gap_on_a_mesh_that_misses_the_band_edges_eV": 4.33}}, {"height_ang": -2.36, "segregation_energy_eV": {"r2SCAN": -0.027, "HSE06": -0.029, "PBEsol": -0.025}, "r2SCAN": {"without_the_guest": {"stacking": "cubic", "neighbours_ang": "4 B at 1.564", "bader_charge_e": -2.27}, "neighbours_ang": "4 B at 1.551", "move_off_the_site_ang": 0.01, "bader_charge_e": -2.64, "gap_on_a_mesh_that_misses_the_band_edges_eV": 4.44}}, {"height_ang": 3.93, "segregation_energy_eV": {"r2SCAN": 0.081}, "r2SCAN": {"without_the_guest": {"stacking": "cubic", "neighbours_ang": "4 B at 1.563", "bader_charge_e": -2.26}, "neighbours_ang": "4 B at 1.550", "move_off_the_site_ang": 0.0, "bader_charge_e": -2.64, "gap_on_a_mesh_that_misses_the_band_edges_eV": 4.42}}, {"height_ang": 10.18, "segregation_energy_eV": {"r2SCAN": 0.083}, "r2SCAN": {"without_the_guest": {"stacking": "cubic", "neighbours_ang": "4 B at 1.563", "bader_charge_e": -2.26}, "neighbours_ang": "4 B at 1.550", "move_off_the_site_ang": 0.01, "bader_charge_e": -2.64, "gap_on_a_mesh_that_misses_the_band_edges_eV": 4.67}}, {"height_ang": -10.7, "role": "the reference", "stands_at_eV": 0.0, "r2SCAN": {"without_the_guest": {"stacking": "cubic", "neighbours_ang": "4 B at 1.563", "bader_charge_e": -2.26}, "neighbours_ang": "4 B at 1.550", "move_off_the_site_ang": 0.01, "bader_charge_e": -2.64, "gap_on_a_mesh_that_misses_the_band_edges_eV": 4.74}}], "clean_fault_r2SCAN": {"energy_mJ_per_m2": 208, "expansion_along_the_normal_ang": 0.037, "volume_for_each_site_ang3": 5.89}, "perfect_crystal_r2SCAN": {"space_group": "F-43m (216)", "unstrained_cell_to_which_the_indices_refer": {"a_ang": 3.61, "b_ang": 3.61, "c_ang": 3.61, "alpha": 90.0, "beta": 90.0, "gamma": 90.0}, "bulk_modulus_at_fixed_shape_and_sites_GPa": 391, "unstrained_gap_eV": 5.0}, "structures_r2SCAN": {"about": "The atoms are those nearest the guest, in Å from it, with z along the fault's normal.", "cell_ang": [[7.657, -4.421, 0.0], [0.0, 8.842, 0.0], [0.0, 0.0, 22.962]], "at_a_height_of_-0.26_ang": ["C 0.000 0.000 0.000", "B 1.266 0.731 0.523", "B 0.000 -1.462 0.523", "B -1.266 0.731 0.523", "B 0.000 0.000 -1.564", "N 1.288 2.227 -0.004", "N 2.572 0.002 -0.004", "N -1.284 -2.228 -0.004", "N 1.285 -2.228 -0.004", "N -2.572 0.002 -0.004", "N -1.288 2.227 -0.004", "N 1.285 0.742 2.122", "N 0.000 -1.484 2.122", "N -1.285 0.742 2.122", "N 1.286 0.743 -2.122", "N 0.000 -1.485 -2.122", "N -1.286 0.743 -2.122", "B 0.000 0.000 2.617"], "at_the_reference": ["C 0.000 0.000 0.000", "B 0.000 0.000 -1.550", "B -1.266 -0.731 0.514", "B 1.266 -0.731 0.514", "B 0.000 1.462 0.514", "N 1.287 2.227 -0.001", "N 2.572 0.001 -0.001", "N -1.285 -2.228 -0.001", "N 1.285 -2.228 -0.001", "N -2.572 0.001 -0.001", "N -1.287 2.227 -0.001", "N 1.287 0.743 -2.102", "N 0.000 -1.486 -2.102", "N -1.287 0.743 -2.102", "N -1.286 -0.743 2.104", "N 1.286 -0.743 2.104", "N 0.000 1.485 2.104"]}, "run_times": ["r²SCAN relaxation of the perfect crystal, in the DFT code (2 atoms): 6 s on 8 vCPUs (AMD EPYC).", "r²SCAN relaxation of a fault, with single points of it and of the perfect crystal, in the DFT code, 2 runs (22 to 46 atoms): 34 to 106 s each on 16 vCPUs (AMD EPYC).", "a search of a guest's sites and forms on the learned potential PET-MAD (264 atoms): 309 s on 16 vCPUs (AMD EPYC).", "r²SCAN runs of the wide cell without a guest, in the DFT code, 2 runs (264 atoms): 17 to 66 s each on 16 vCPUs (AMD EPYC, Intel Xeon).", "r²SCAN relaxation and single point of a guest at one site, in the DFT code, 6 runs (264 atoms): 223 to 571 s each on 16 vCPUs (AMD EPYC, Intel Xeon, Intel Xeon 6975P-C).", "HSE06 single points on r²SCAN's structures, in the DFT code (264 atoms): 67 s on one H100.", "PBEsol search for the perfect crystal's volume, in the DFT code (2 atoms): 4 s on 8 vCPUs (AMD EPYC).", "PBEsol single points on r²SCAN's structures, in the DFT code, 4 runs (264 atoms): 121 to 184 s each on 16 vCPUs (AMD EPYC 9755)."]}